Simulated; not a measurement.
{"formula": "Ag3BiS3", "space_group": "R3c", "property": "lattice thermal conductivity", "of": {"temperature_K": 300}, "method": {"name": "harmonic phonons by finite displacements in r²SCAN", "program": "Our DFT code for the forces and phonopy 4.13 for the interpolation, with our own scripts for the force constants and sums", "known_error": "In our tests of r²SCAN, 11 of 136 crystals with a measured structure had an imaginary mode, and in 7 crystals whose lowest mode was at 20i to 73i cm⁻¹, VASP's lay within 9 cm⁻¹ of it."}, "notes": ["Wavevectors q are in the reciprocal axes of the conventional cell.", "The vibrations are calculated without spin–orbit coupling, which can shift them with such heavy atoms.", "The remaining notes are on the crystal's structure and ground state.", "r²SCAN puts Cu's and Ag's filled d levels too high, so such a compound's gap is typically 0.6 to 1.1 eV too narrow, and can close.", "With spin–orbit coupling a gap in r²SCAN is usually too narrow, so it needn't be nearer the real one than the gap without."], "structure": {"cell": {"a": 11.275, "c": 8.705}, "sites": [["Ag", "18b", 0.0344, 0.3006, 0], ["Bi", "6a", 0, 0, 0.3194], ["S", "18b", 0.2132, 0.4414, 0.3288]], "relaxed_in": "r²SCAN", "starting_structure": "a guess, made by putting other elements into another crystal's structure, and relaxing or resizing it with learned potentials"}, "values": {"conductivity_W_per_m_K": null}, "ground_state": {"method": "r²SCAN", "program": "our DFT code", "energy_above_hull_meV_per_atom": 16, "magnetic_order": "none"}, "notes_on_the_results": {"notes": ["No conductivity was calculated, since the Boltzmann equation needs every phonon to be real.", "There are imaginary modes at 1 of the 5 wavevectors that were calculated. The lowest calculated mode is 9i cm⁻¹ at q = (0, 1/2, 1/4). It has 81% of its kinetic energy on Ag and 12% on Bi, and moves the atoms mostly perpendicular to c. Ag moves furthest. So the crystal would probably distort at 0 K, unless zero-point motion prevents it. Heat can make such a structure stable, which harmonic phonons can't show.", "The remaining notes are on the crystal's structure and ground state.", "Another structure of this formula, one built by analogy with a form of Ag₃SbS₃, in space group P2_1/c, lies 11 meV per atom below the crystal."]}, "run_times": {"this_property": ["Our DFT code, r²SCAN single point, 2 runs (14 atoms): 51 s (128 k-points) and 97 s (96 k-points) on 4 vCPUs (Intel Xeon).", "Our DFT code, r²SCAN single point, 84 runs: from 12 s (14 atoms, 128 k-points) to 6.5 min (56 atoms, 24 k-points) on 16 vCPUs, summing to 95 min.", "Our DFT code, r²SCAN DFPT permittivity and Born charges with their ground state (14 atoms, 54 k-points, further k-points of its own for the field's response): 20 s on 16 vCPUs (AMD EPYC).", "phonopy, phonon spectrum and thermal properties from given force constants (14 atoms): 3 s on 4 vCPUs (AMD EPYC).", "phonopy, phonon density of states from given force constants (14 atoms): 2 s on 4 vCPUs (AMD EPYC).", "Together these used 26 vCPU-hours."]}}